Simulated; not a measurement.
{"material": "Fm-3m ErSb(100) on Pca2₁ HfO₂(100)", "family": "metals on semiconductors and insulators", "design": {"substrate": "HfO2 Pca2_1", "film": "ErSb", "fit": 1}, "method": "One abrupt interface between two stoichiometric slabs in vacuum, at 0 K, with the film strained to the substrate. Indices are on the axes of each space group's standard setting. Each crystal was relaxed beforehand in r²SCAN+rVV10 in VASP. The learned potential PET-MAD ranked its faces and endings, and with D3 chose the arrangement, and but for magnetic metals and some other magnets set the film's thinning and inner displacements and each slab's far face, which DFT holds as they are. r²SCAN+rVV10 in our DFT code (PAW, 480 eV, dipole correction) relaxed up to 6 Å on each side of the interface, and the same atoms of each slab alone, for up to three pairs of endings. The values are those of the pair with the highest work of separation less the cost of its two cuts, which is the potential's less what the bare slabs gain in DFT. Band edges are those of the unstrained bulk crystals in HSE06, plus any spin–orbit shift from r²SCAN in VASP, lined up by the atoms' potentials in each slab's middle, and followed to the interface along any field there.", "check_against_measurements": {"summary": "The barriers were compared with published measurements on 249 pairs, whatever face was measured and with a pair's two barriers related by its measured gap, and were 0.45 eV off for electrons and 0.53 for holes (root mean square), with the largest misses on wide gaps. Their differences between two substrates under one metal beat predicting none, though for electrons only narrowly without the gaps of over 5 eV, but those between two metals on one substrate didn't: they were 0.44 eV off against 0.38, though 70% of those measured at 0.2 eV or more had the right sign. The works were compared with those of 62 pairs, mostly from liquid drops on ceramics or glass and then raised by 28% (the median by which the solid metals' calculated surface energies exceed their liquids' measured surface tensions), and were 0.76 J/m² too high on average, most of all on nitrides, SiC and diamond, and their differences were worse than predicting none (1.04 against 0.54 J/m²). The dipole is unchecked. Where two metals' barriers were calculated to differ by 0.65 eV or more, the measured difference was typically a third of that, so a ranking of metals is the calculation's, and may not hold in real contacts. The 25 electron barriers that were calculated at 0.6 eV or less, with 1.5 eV or more for holes, were 0.5 eV too low on average. About a fifth of the library was added after this comparison: most of its magnets, ordered alloys and semimetals, every crystal of over 24 atoms, and those with Pr, Nd or a noble gas. Eleven electron barriers with those metals, seven of them Cr's, were then 0.77 eV off, or 0.43 without Cr on BN, which was 2.2 eV too low. Three more were stopped unfinished.", "properties": {"electron barrier": {"bar": "missed, with an error in a change of substrate of 0.63 eV, against a bar of 0.40 and 1.31 for predicting no change", "least_change_taken_as_resolved": "0.65 eV"}, "hole barrier": {"bar": "missed, with an error in a change of substrate of 0.80 eV, against a bar of 0.40 and 1.71 for predicting no change", "least_change_taken_as_resolved": "0.8 eV"}}, "failed": {"a barrier's change between two metals on one substrate": "an error of 0.44 eV, against a bar of 0.40 and 0.38 for predicting no change", "work of separation": "an error in a change of 1.04 J/m², against a bar of 0.45 and 0.54 for predicting no change"}}, "known_limit": "Against measurements of liquid metals on crystals with a gap, this method's works of separation did worse than predicting no change. They are those of ideal, clean faces, and can be many times the measured ones, above all on diamond, SiC and nitrides. Where our DFT code holds a lanthanide's 4f shell in the core, it uses pslibrary's PAW files with an added f projector. That projector was set by agreement with VASP, so a repeat in VASP isn't wholly independent.", "warnings": ["The 4f electrons of Er are held in the core, as for a trivalent atom, by pslibrary's PAW files with an added f projector that was set by agreement with VASP.", "Nothing tests how far the two crystals would react in time, or whether this interface could be grown. Other faces, endings or oxygen contents can give very different values."], "caution": "Some of these results are doubtful; see the notes after them.", "substrate": {"formula": "HfO2", "space_group": "Pca2_1", "lattice_lengths_A": [5.223, 5.015, 5.037], "face": "(100)", "cells_in_the_ending": 1, "outer_planes_before_relaxing": "O, O at 0.5 Å, Hf at 1.1 Å, Hf at 1.4 Å (the cut goes through a plane of O₂, and leaves it partly filled, with O)", "on_the_relaxed_bare_face": "each element's outermost atom lies at a depth of 0.0 Å for O and 0.9 Å for Hf", "hse06_gap_eV": 6.04, "r2scan_rvv10_gap_without_spin_orbit_coupling_eV": 4.95, "spin_orbit_coupling_included": true, "bare_ionisation_energy_eV": 8.8, "bare_electron_affinity_eV": 2.76}, "film": {"formula": "ErSb", "space_group": "Fm-3m", "lattice_lengths_A": [6.12, 6.12, 6.12], "face": "(100)", "cells_in_the_ending": 1, "outer_planes_before_relaxing": "ErSb, ErSb at 3.1 Å", "on_the_relaxed_bare_face": "each element's outermost atom lies at a depth of 0.0 Å for Sb and 0.2 Å for Er", "note": "The lattice lengths are the unstrained crystal's, and the bare levels the strained film's.", "bare_work_function_eV": 4.13}, "fit": "5 cells of ErSb(100) on 4 of HfO₂(100), with [031] along [010], in 101.0 Å² and 208 atoms; the film is strained by +4.1% and +3.6% in the plane and −0.9% along its normal", "values": {"electron_barrier_eV": 1.52, "hole_barrier_eV": 4.52, "work_of_separation_J_per_m2": 1.2, "shortest_distance_across_A": 2.11, "interface_dipole_eV": -0.15}, "standard_errors": {"electron_barrier_eV": 0.1, "hole_barrier_eV": 0.1, "interface_dipole_eV": 0.1}, "definitions": {"electron_barrier_eV": "The substrate's conduction edge less the Fermi level.", "hole_barrier_eV": "The Fermi level less the substrate's valence edge.", "work_of_separation_J_per_m2": "The energy to part the interface into two relaxed slabs, with the film still strained.", "shortest_distance_across_A": "The shortest distance between an atom of the substrate and one of the film.", "interface_dipole_eV": "How far joining raises the film's levels against the substrate's, from where a common vacuum level puts them.", "standard_errors": "Rough allowances for tied endings, a field in a slab, charge in r²SCAN's bands or a semimetal's gap on the k-mesh. They aren't statistical, and leave out the method's own error."}, "search": ["the learned potential PET-MAD, with D3's dispersion, relaxed 32 placings, and has a work of separation of 1.17 J/m² for this one", "HfO₂ ends, before relaxing and in one cell of its face, in O, O at 0.5 Å, Hf at 1.1 Å, Hf at 1.4 Å (the cut goes through a plane of O₂, and leaves it partly filled, with O)", "ErSb ends, before relaxing and in one cell of its face, in ErSb, ErSb at 3.1 Å", "the potential has no spin, and was given Y in place of Er"], "other_endings": [], "bonding": "shortest distance across 2.11 Å (Er–O, the film's atom first); contacts within 1.17 times their covalent radii and 0.7 Å of both atoms' shortest: Er–O 5.9 per nm² at 2.11–2.30 Å, Sb–Hf 5.9 per nm² at 2.95–3.62 Å", "structure": {"cell_A": [[10.029, 0.0, 0.0], [0.0, 10.074, 0.0], [0.0, 0.0, 43.2]], "symbols": "O O Hf Hf O O O O Hf Hf O O O O Hf Hf O O O O Hf Hf O O O O Hf Hf O O O O Hf Hf O O O O Hf Hf O O O O Hf Hf O O O O Hf Hf O O O O Hf Hf O O O O Hf Hf O O O O Hf Hf O O O O Hf Hf O O O O Hf Hf O O O O Hf Hf O O O O Hf Hf O O O O Hf Hf O O O O Hf Hf O O O O Hf Hf O O O O Hf Hf O O O O Hf Hf O O O O Hf Hf O O O O Hf Hf O O O O Hf Hf O O O O Hf Hf O O O O Hf Hf O O O O Hf Hf O O O O Hf Hf O O Er Sb Er Sb Er Sb Er Sb Er Sb Er Sb Er Sb Er Sb Er Sb Er Sb Er Sb Er Sb Er Sb Er Sb Er Sb Er Sb Er Sb Er Sb Er Sb Er Sb", "substrate_atoms": 168, "positions_from_the_learned_potential_A": [[5.03, 3.82, 6.95], [2.46, 1.13, 7.13], [1.2, 2.53, 7.88], [3.79, 10.03, 8.06], [2.72, 3.43, 8.75], [0.08, 1.29, 9.0], [0.11, 3.79, 9.54], [2.74, 0.84, 9.88], [3.82, 2.52, 10.47], [1.18, 10.05, 10.8], [2.18, 3.27, 11.37], [4.83, 1.26, 11.79], [4.82, 3.77, 12.1], [2.15, 0.69, 12.58], [1.17, 2.52, 13.1], [3.85, 0.0, 13.44], [2.87, 3.21, 13.96], [0.2, 1.26, 14.5], [0.2, 3.78, 14.66], [2.87, 0.69, 15.19], [3.85, 2.52, 15.71], [1.17, 0.0, 16.05], [2.15, 3.21, 16.57], [4.81, 1.26, 17.11], [4.81, 3.78, 17.27], [2.15, 0.69, 17.81], [1.17, 2.52, 18.32], [3.85, 0.0, 18.67], [2.87, 3.21, 19.18], [0.18, 1.26, 19.7], [0.17, 3.76, 19.98], [2.85, 0.74, 20.46], [3.8, 2.52, 21.02], [1.15, 0.05, 21.23], [2.13, 3.18, 21.95], [4.73, 1.25, 22.45], [4.8, 3.79, 22.81], [2.02, 0.73, 23.19], [1.0, 2.34, 23.79], [3.6, 9.62, 23.59], [2.56, 3.36, 24.69], [9.47, 1.14, 24.76], [5.03, 8.85, 6.95], [2.46, 6.16, 7.13], [1.2, 7.57, 7.88], [3.79, 4.99, 8.06], [2.72, 8.47, 8.75], [0.08, 6.32, 9.0], [0.11, 8.83, 9.54], [2.74, 5.88, 9.88], [3.82, 7.55, 10.47], [1.18, 5.01, 10.8], [2.18, 8.31, 11.37], [4.83, 6.3, 11.79], [4.82, 8.81, 12.1], [2.15, 5.73, 12.58], [1.17, 7.56, 13.1], [3.85, 5.04, 13.44], [2.87, 8.25, 13.96], [0.2, 6.3, 14.5], [0.2, 8.82, 14.66], [2.87, 5.73, 15.19], [3.85, 7.56, 15.71], [1.17, 5.04, 16.05], [2.15, 8.25, 16.57], [4.81, 6.3, 17.11], [4.81, 8.82, 17.27], [2.15, 5.73, 17.81], [1.17, 7.56, 18.32], [3.85, 5.04, 18.67], [2.87, 8.25, 19.18], [0.19, 6.28, 19.7], [0.22, 8.8, 19.93], [2.83, 5.76, 20.45], [3.92, 7.53, 20.88], [1.22, 4.93, 21.29], [2.43, 8.5, 21.97], [4.84, 6.3, 22.34], [4.94, 8.74, 22.36], [2.25, 5.75, 23.08], [1.22, 7.43, 23.45], [3.8, 5.03, 24.07], [2.56, 8.24, 24.59], [10.01, 6.65, 24.83], [0.01, 3.82, 6.95], [7.48, 1.13, 7.13], [6.22, 2.53, 7.88], [8.81, 10.03, 8.06], [7.73, 3.43, 8.75], [5.1, 1.29, 9.0], [5.12, 3.79, 9.54], [7.75, 0.84, 9.88], [8.83, 2.52, 10.47], [6.19, 10.05, 10.8], [7.19, 3.27, 11.37], [9.85, 1.26, 11.79], [9.84, 3.77, 12.1], [7.16, 0.69, 12.58], [6.18, 2.52, 13.1], [8.86, 0.0, 13.44], [7.88, 3.21, 13.96], [5.22, 1.26, 14.5], [5.22, 3.78, 14.66], [7.88, 0.69, 15.19], [8.86, 2.52, 15.71], [6.18, 0.0, 16.05], [7.16, 3.21, 16.57], [9.83, 1.26, 17.11], [9.83, 3.78, 17.27], [7.16, 0.69, 17.81], [6.18, 2.52, 18.32], [8.86, 0.0, 18.67], [7.88, 3.21, 19.18], [5.17, 1.3, 19.76], [5.18, 3.8, 20.04], [7.81, 0.8, 20.4], [8.79, 2.53, 20.93], [6.11, 0.09, 21.26], [7.22, 3.37, 21.95], [9.84, 1.28, 22.21], [9.83, 3.76, 22.86], [7.09, 0.95, 23.01], [6.23, 2.61, 23.67], [8.65, 9.92, 23.46], [7.31, 4.02, 24.61], [5.07, 9.01, 24.85], [0.01, 8.85, 6.95], [7.48, 6.16, 7.13], [6.22, 7.57, 7.88], [8.81, 4.99, 8.06], [7.73, 8.47, 8.75], [5.1, 6.32, 9.0], [5.12, 8.83, 9.54], [7.75, 5.88, 9.88], [8.83, 7.55, 10.47], [6.19, 5.01, 10.8], [7.19, 8.31, 11.37], [9.85, 6.3, 11.79], [9.84, 8.81, 12.1], [7.16, 5.73, 12.58], [6.18, 7.56, 13.1], [8.86, 5.04, 13.44], [7.88, 8.25, 13.96], [5.22, 6.3, 14.5], [5.22, 8.82, 14.66], [7.88, 5.73, 15.19], [8.86, 7.56, 15.71], [6.18, 5.04, 16.05], [7.16, 8.25, 16.57], [9.83, 6.3, 17.11], [9.83, 8.82, 17.27], [7.16, 5.73, 17.81], [6.18, 7.56, 18.32], [8.86, 5.04, 18.67], [7.88, 8.25, 19.18], [5.21, 6.3, 19.73], [5.25, 8.84, 19.87], [7.82, 5.77, 20.39], [8.84, 7.5, 20.92], [6.18, 5.09, 21.34], [7.4, 8.62, 21.9], [9.94, 6.21, 22.22], [9.99, 8.75, 22.49], [7.41, 6.1, 22.92], [6.18, 7.61, 23.69], [8.87, 5.18, 23.92], [7.79, 8.52, 24.45], [5.44, 6.02, 24.81], [5.6, 1.96, 36.03], [6.61, 4.98, 36.25], [6.61, 4.98, 33.12], [5.61, 1.96, 33.06], [5.63, 1.98, 29.89], [6.6, 4.95, 29.97], [6.46, 4.98, 26.58], [5.61, 1.91, 26.58], [7.61, 8.0, 36.03], [8.62, 0.95, 36.25], [8.62, 0.95, 33.12], [7.61, 8.0, 33.06], [7.61, 8.0, 30.11], [8.62, 0.98, 30.04], [8.82, 0.95, 26.88], [7.54, 7.86, 27.19], [1.59, 10.01, 36.03], [2.6, 2.96, 36.25], [2.6, 2.96, 33.12], [1.6, 10.02, 33.06], [1.62, 10.04, 29.99], [2.62, 2.97, 30.07], [2.62, 3.0, 26.93], [1.7, 0.02, 26.97], [3.6, 5.98, 36.03], [4.6, 9.01, 36.25], [4.61, 9.01, 33.12], [3.6, 5.99, 33.06], [3.61, 5.95, 30.01], [4.61, 9.03, 30.08], [4.6, 8.87, 26.94], [3.38, 5.93, 27.01], [9.62, 3.97, 36.03], [0.59, 6.99, 36.25], [0.59, 6.99, 33.12], [9.62, 3.97, 33.06], [9.6, 3.98, 29.93], [0.6, 6.99, 30.1], [0.44, 7.01, 26.99], [9.64, 3.96, 26.82]], "relaxed_positions_A": [[5.03, 3.82, 6.95], [2.46, 1.13, 7.13], [1.2, 2.53, 7.88], [3.79, 10.03, 8.06], [2.72, 3.43, 8.75], [0.08, 1.29, 9.0], [0.11, 3.79, 9.54], [2.74, 0.84, 9.88], [3.82, 2.52, 10.47], [1.18, 10.05, 10.8], [2.18, 3.27, 11.37], [4.83, 1.26, 11.79], [4.82, 3.77, 12.1], [2.15, 0.69, 12.58], [1.17, 2.52, 13.1], [3.85, 0.0, 13.44], [2.87, 3.21, 13.96], [0.2, 1.26, 14.5], [0.2, 3.78, 14.66], [2.87, 0.69, 15.19], [3.85, 2.52, 15.71], [1.17, 0.0, 16.05], [2.15, 3.21, 16.57], [4.81, 1.26, 17.11], [4.81, 3.78, 17.27], [2.15, 0.69, 17.81], [1.17, 2.52, 18.32], [3.85, 0.0, 18.67], [2.87, 3.21, 19.18], [0.21, 1.25, 19.68], [0.17, 3.76, 19.97], [2.89, 0.71, 20.45], [3.81, 2.54, 21.02], [1.2, -0.02, 21.25], [2.14, 3.14, 21.93], [4.75, 1.34, 22.45], [4.82, 3.85, 22.76], [2.07, 0.67, 23.16], [0.97, 2.24, 23.79], [3.82, 9.94, 23.95], [2.54, 3.26, 24.69], [9.47, 1.05, 24.76], [5.03, 8.85, 6.95], [2.46, 6.16, 7.13], [1.2, 7.57, 7.88], [3.79, 4.99, 8.06], [2.72, 8.47, 8.75], [0.08, 6.32, 9.0], [0.11, 8.83, 9.54], [2.74, 5.88, 9.88], [3.82, 7.55, 10.47], [1.18, 5.01, 10.8], [2.18, 8.31, 11.37], [4.83, 6.3, 11.79], [4.82, 8.81, 12.1], [2.15, 5.73, 12.58], [1.17, 7.56, 13.1], [3.85, 5.04, 13.44], [2.87, 8.25, 13.96], [0.2, 6.3, 14.5], [0.2, 8.82, 14.66], [2.87, 5.73, 15.19], [3.85, 7.56, 15.71], [1.17, 5.04, 16.05], [2.15, 8.25, 16.57], [4.81, 6.3, 17.11], [4.81, 8.82, 17.27], [2.15, 5.73, 17.81], [1.17, 7.56, 18.32], [3.85, 5.04, 18.67], [2.87, 8.25, 19.18], [0.2, 6.28, 19.67], [0.18, 8.81, 19.91], [2.88, 5.7, 20.45], [3.9, 7.56, 20.92], [1.26, 4.92, 21.31], [2.21, 8.25, 21.71], [4.94, 6.4, 22.26], [4.8, 8.88, 22.46], [2.29, 5.7, 23.09], [1.31, 7.45, 23.44], [3.73, 4.9, 24.16], [2.72, 8.36, 24.35], [10.11, 6.62, 24.82], [0.01, 3.82, 6.95], [7.48, 1.13, 7.13], [6.22, 2.53, 7.88], [8.81, 10.03, 8.06], [7.73, 3.43, 8.75], [5.1, 1.29, 9.0], [5.12, 3.79, 9.54], [7.75, 0.84, 9.88], [8.83, 2.52, 10.47], [6.19, 10.05, 10.8], [7.19, 3.27, 11.37], [9.85, 1.26, 11.79], [9.84, 3.77, 12.1], [7.16, 0.69, 12.58], [6.18, 2.52, 13.1], [8.86, 0.0, 13.44], [7.88, 3.21, 13.96], [5.22, 1.26, 14.5], [5.22, 3.78, 14.66], [7.88, 0.69, 15.19], [8.86, 2.52, 15.71], [6.18, 0.0, 16.05], [7.16, 3.21, 16.57], [9.83, 1.26, 17.11], [9.83, 3.78, 17.27], [7.16, 0.69, 17.81], [6.18, 2.52, 18.32], [8.86, 0.0, 18.67], [7.88, 3.21, 19.18], [5.19, 1.3, 19.73], [5.2, 3.8, 20.0], [7.82, 0.79, 20.38], [8.82, 2.5, 20.94], [6.09, 0.09, 21.28], [7.25, 3.38, 21.89], [9.86, 1.24, 22.2], [9.85, 3.73, 22.87], [7.11, 0.97, 22.96], [6.27, 2.66, 23.62], [8.61, 9.86, 23.47], [7.34, 4.04, 24.58], [5.16, 8.84, 25.0], [0.01, 8.85, 6.95], [7.48, 6.16, 7.13], [6.22, 7.57, 7.88], [8.81, 4.99, 8.06], [7.73, 8.47, 8.75], [5.1, 6.32, 9.0], [5.12, 8.83, 9.54], [7.75, 5.88, 9.88], [8.83, 7.55, 10.47], [6.19, 5.01, 10.8], [7.19, 8.31, 11.37], [9.85, 6.3, 11.79], [9.84, 8.81, 12.1], [7.16, 5.73, 12.58], [6.18, 7.56, 13.1], [8.86, 5.04, 13.44], [7.88, 8.25, 13.96], [5.22, 6.3, 14.5], [5.22, 8.82, 14.66], [7.88, 5.73, 15.19], [8.86, 7.56, 15.71], [6.18, 5.04, 16.05], [7.16, 8.25, 16.57], [9.83, 6.3, 17.11], [9.83, 8.82, 17.27], [7.16, 5.73, 17.81], [6.18, 7.56, 18.32], [8.86, 5.04, 18.67], [7.88, 8.25, 19.18], [5.21, 6.3, 19.68], [5.24, 8.84, 19.88], [7.83, 5.78, 20.35], [8.84, 7.5, 20.96], [6.2, 5.11, 21.33], [7.34, 8.6, 21.85], [9.97, 6.19, 22.21], [9.96, 8.72, 22.5], [7.44, 6.09, 22.88], [6.11, 7.55, 23.69], [8.91, 5.21, 23.92], [7.77, 8.44, 24.39], [5.42, 5.91, 24.76], [5.61, 1.83, 35.93], [6.62, 4.85, 36.16], [6.62, 4.85, 33.03], [5.61, 1.83, 32.96], [5.62, 1.85, 29.93], [6.59, 4.79, 29.86], [6.47, 4.93, 26.51], [5.52, 1.8, 26.34], [7.62, 7.88, 35.93], [8.62, 0.82, 36.16], [8.62, 0.82, 33.03], [7.62, 7.88, 32.96], [7.62, 7.84, 30.02], [8.61, 0.84, 29.93], [8.87, 0.82, 26.86], [7.59, 7.79, 27.12], [1.6, 9.89, 35.93], [2.6, 2.84, 36.16], [2.61, 2.84, 33.03], [1.6, 9.89, 32.96], [1.63, 9.91, 29.93], [2.62, 2.83, 29.98], [2.59, 2.89, 26.91], [1.75, -0.14, 26.87], [3.6, 5.86, 35.93], [4.61, 8.88, 36.16], [4.61, 8.88, 33.03], [3.61, 5.86, 32.96], [3.6, 5.81, 29.97], [4.62, 8.91, 30.04], [4.65, 8.69, 27.04], [3.35, 5.85, 26.98], [9.62, 3.85, 35.93], [0.6, 6.87, 36.16], [0.6, 6.87, 33.03], [9.63, 3.85, 32.96], [9.59, 3.85, 29.89], [0.61, 6.87, 30.02], [0.4, 6.84, 26.97], [9.64, 3.83, 26.75]], "largest_force_eV_per_A": 0.036}, "notes_on_the_results": {"warnings": ["HfO₂'s bare levels, and so the dipole, are those of its partly filled plane, and may be far from a real surface's. So may the line-up, where the crystals hardly bond.", "ErSb has few states at its Fermi level, which its faces, strain or doping can therefore move, and it's calculated without spin–orbit coupling. On this k-mesh its slab shows a gap of 0.20 eV, within which that level is unsure, and the standard errors allow half of it.", "The joined cell has rearranged, moving an atom of O in HfO₂ by 2.5 Å, and another search could end elsewhere."]}, "run_times": ["structure search with the learned potential PET-MAD and D3 (208 atoms): 478 s on 16 vCPUs (AMD EPYC).", "r²SCAN+rVV10 potentials and edges of a bulk crystal in our DFT code (12 atoms): 10 s on 16 vCPUs (Intel Xeon).", "HSE06 band edges of a bulk crystal in our DFT code (12 atoms): 11 s on 16 vCPUs (AMD EPYC).", "r²SCAN+rVV10 relaxation of a slab in our DFT code, 3 runs (40 to 208 atoms): 40 to 2,179 s each on 16 vCPUs (Intel Xeon).", "r²SCAN+rVV10 single point of a slab in our DFT code (208 atoms): 472 s on 60 vCPUs (Intel Xeon).", "r²SCAN+rVV10 single point of a slab in our DFT code, 2 runs (40 to 168 atoms): 104 to 998 s each on 16 vCPUs (AMD EPYC, Intel Xeon)."]}